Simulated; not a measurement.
{"formula": "YSiBO5", "space_group": "P3_1", "property": "dielectric response", "method": {"name": "r²SCAN perturbation theory, at 0 K", "program": "dft", "known_error": "In our tests against measurements, in r²SCAN, electronic permittivities of main-group and closed-shell compounds were typically 4% too high (65 crystals), and static ones under 20 were 4% off (85, mostly measured at room temperature)."}, "notes": ["The indices and the reflectance, at normal incidence, hold well below the gap and above the vibrations, and the polarisability is by Clausius and Mossotti's relation. A single permittivity is a mean over directions, and the single index and the reflectance follow from the mean electronic permittivity. The principal indices are listed lowest first, and the birefringence is their spread.", "Tensors have x along a and y in the plane of a and b, and a Born tensor is that of the atom at its site's listed position, with a row for each direction of the field. An element's sites are numbered in the structure's order.", "The listed frequencies are harmonic, at Γ and transverse, with each degenerate set given once. Stability away from Γ wasn't calculated.", "The static permittivity is for a cell that keeps its shape, so it leaves out any part from a piezoelectric strain.", "The remaining notes are on the crystal's structure and ground state.", "The gap in r²SCAN is typically 20 to 30% too narrow, by our tests."], "caution": "The crystal's structure or ground state is in some doubt; see the notes after the results.", "structure": {"cell": {"a": 6.661, "c": 6.535}, "sites": [["Y", "3a", 0.0011, 0.4217, 0], ["Si", "3a", 0.001, 0.4265, 0.4972], ["B", "3a", 0.1183, 0.1005, 0.3655], ["O", "3a", 0.0749, 0.0149, 0.5719], ["O", "3a", 0.1424, 0.3376, 0.3482], ["O", "3a", 0.1501, 0.613, 0.67], ["O", "3a", 0.359, 0.1615, 0.3066], ["O", "3a", 0.5189, 0.3803, 0.6622]], "relaxed_in": "r²SCAN", "starting_structure": "a guess, made by putting other elements into another crystal's structure, and relaxing or resizing it with learned potentials"}, "values": {"static_permittivity": 11.3, "electronic_permittivity": 3.2, "ionic_permittivity": 8.13, "refractive_index": 1.79, "principal_refractive_indices": [1.784, 1.784, 1.802], "birefringence": 0.018, "reflectance_below_the_gap": 0.08, "electronic_polarisability_Å3_per_formula_unit": 8.46, "static_permittivity_tensor": [[9.65, 0, 0], [0, 9.65, 0], [0, 0, 14.7]], "electronic_permittivity_tensor": [[3.18, 0, 0], [0, 3.18, 0], [0, 0, 3.25]], "born_charges_e": [{"site": "Y", "mean": 3.87, "tensor": [[4.02, 0.19, -0.16], [0.16, 3.85, 0.03], [-0.19, 0.03, 3.75]]}, {"site": "Si", "mean": 3.22, "tensor": [[3.0, -0.1, 0.13], [-0.06, 3.15, 0.06], [0.13, 0, 3.51]]}, {"site": "B", "mean": 2.51, "tensor": [[2.37, -0.02, -0.1], [0, 2.68, 0.18], [-0.03, 0.16, 2.47]]}, {"site": "O1", "mean": -1.82, "tensor": [[-2.09, 0.02, 0.39], [-0.04, -1.21, 0.27], [0.43, 0.28, -2.16]]}, {"site": "O2", "mean": -1.93, "tensor": [[-2.07, 0.47, 0.22], [0.42, -2.06, -0.01], [0.21, -0.06, -1.66]]}, {"site": "O3", "mean": -1.98, "tensor": [[-1.36, -0.31, -0.07], [-0.35, -2.43, -0.22], [-0.1, -0.15, -2.15]]}, {"site": "O4", "mean": -1.92, "tensor": [[-2.24, 0.13, 0.39], [0.19, -1.87, -0.23], [0.4, -0.16, -1.65]]}, {"site": "O5", "mean": -1.95, "tensor": [[-1.34, 0.29, 0.05], [0.36, -2.41, -0.22], [0.07, -0.18, -2.11]]}], "infrared_active_frequencies_cm-1": [87, 108, 125, 145, 162, 176, 179, 197, 211, 226, 231, 266, 287, 307, 308, 328, 348, 371, 389, 411, 414, 447, 469, 490, 495, 535, 545, 573, 618, 655, 689, 745, 832, 853, 864, 882, 920, 939, 967, 992, 1009, 1040, 1044, 1048, 1059, 1165], "permittivity_that_each_adds": [1.07, 0.06, 0.12, 0.05, 0.01, 2.0, 0.19, 0.1, 0.98, 1.55, 0.0, 0.02, 0.0, 0.0, 0.01, 0.03, 0.02, 0.1, 0.04, 0.02, 0.01, 0.25, 0.0, 0.07, 0.03, 0.11, 0.01, 0.04, 0.01, 0.04, 0.0, 0.12, 0.03, 0.08, 0.01, 0.41, 0.01, 0.12, 0.01, 0.01, 0.11, 0.1, 0.07, 0.04, 0.07, 0.0], "other_optical_frequencies_cm-1": [], "highest_polar_longitudinal_frequency_cm-1": 1170}, "ground_state": {"method": "r²SCAN", "program": "dft", "energy_above_hull_meV_per_atom": 18, "magnetic_order": "none"}, "notes_on_the_results": {"notes": ["Of the 8.13 that the ions add to the mean permittivity, 2.00 comes from the vibration at 176 cm⁻¹ (kinetic energy 46% Y and 44% O), 1.55 from that at 226 cm⁻¹ (62% O and 32% Y) and 1.07 from that at 87 cm⁻¹ (56% O and 34% Y). The polar vibrations' mean frequency, weighted by what each adds and taken over inverse squares, is 168 cm⁻¹.", "The lowest optical vibration's kinetic energy is 56% O and 34% Y, and the highest one's 53% B and 42% O.", "The remaining notes are on the crystal's structure and ground state.", "Learned potentials relaxed some other structures of this formula and put them higher, and DFT didn't calculate them, so one may still be lower."]}, "run_times": {"this_property": ["r²SCAN DFPT Γ-point phonons, permittivity and Born charges with their ground state (24 atoms, 4×4×4 k-mesh, further k-points of its own for the field's response): 42 s on 16 vCPUs (AMD EPYC)."]}}